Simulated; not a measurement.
{"series": "The size of Pd on a site of Si in crystals with a gap, at the charge -1", "what_changes": "the host", "about": "These values are gathered from the members' own records, and the series may have further members that aren't given here. A pair of members is compared in the methods that have both. The methods disagree on it if two put it in opposite orders, each by more than any stated margin, and it's otherwise too close to tell if one is within that margin. Signs are counted likewise. A percentage is null where the mean size is within the margin. Agreement between methods doesn't show that they're right.", "quantities": [{"quantity": "the relaxation volume with the Fermi level tied to the valence band's edge, in Å³", "methods_and_checks": ["Plane-wave PAW DFT, from supercells' stresses, with each method on its own lattice. Against measurements, and as a share of their mean size, HSE06 missed the volumes of 12 dopants in Si, Ge, GaAs and diamond by 20% on average, the pressure shifts of 16 levels in Si, Ge, GaAs and InP by 19%, and the traceless dipoles of 6 defects in Si and diamond by 26%, with every clear sign right. Most of those levels' shifts are largely the band's own. No other host was checked, and so no oxide or nitride."], "members": [{"member": "4H-SiC", "HSE06": 7.3, "DD-r²SCAN": 7.6, "r²SCAN": 7.5}, {"member": "SiGe ordered as zinc blende", "note": "The search's lowest state in HSE06 had three unpaired electrons. A distorted one with a single unpaired electron was chosen by hand instead, as the likelier real state, so it needn't be HSE06's lowest.", "HSE06": 0.8, "DD-r²SCAN": 1.0, "r²SCAN": 1.2}, {"member": "silicon", "note": "The search's lowest state in HSE06 had three unpaired electrons. A distorted one with a single unpaired electron was chosen by hand instead, as the likelier real state, so it needn't be HSE06's lowest.", "HSE06": -2.1, "DD-r²SCAN": -2.0, "r²SCAN": -1.9}, {"member": "α-quartz", "note": "This volume may depend on the supercell."}, {"member": "β-Si3N4", "HSE06": 11.7, "DD-r²SCAN": 11.7, "r²SCAN": 12.0}]}]}